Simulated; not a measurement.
{"formula": "NiPtSb4", "space_group": "P2/m", "property": "Bader charges", "method": {"name": "r²SCAN, with Bader's analysis of the density", "program": "our DFT code", "known_error": "In our tests on over 100 crystals, our DFT code's and VASP's mean charges of an element differed by 0.01 e in the median, and by about 0.3 e at most, in perchlorates, where our DFT code's match a calculation with all the electrons."}, "notes": ["Sites are numbered by element in the order of the structure's list, and are given only where an element's atoms differ by 0.05 e or more.", "A Bader charge is not an oxidation state: in a salt it's usually smaller, and in an alloy it also counts how the atoms share the space.", "Our own script averages the atoms' charges, and gives any maximum of the density on a bond between two like atoms of a non-metal or metalloid to those atoms.", "Electrons between the atoms, as in an electride, count as an atom's unless the density has a maximum there.", "The values leave out spin–orbit coupling."], "caution": "The crystal's structure or ground state is in some doubt; see the notes after the results.", "structure": {"cell": {"a": 5.286, "b": 3.986, "c": 6.414, "beta": 90.61}, "sites": [["Ni", "1a", 0, 0, 0], ["Pt", "1h", 0.5, 0.5, 0.5], ["Sb", "2m", 0.2061, 0, 0.3572], ["Sb", "2n", 0.2744, 0.5, 0.8722]], "relaxed_in": "r²SCAN", "starting_structure": "a guess, made by putting other elements into another crystal's structure, and relaxing or resizing it with learned potentials"}, "values": {"mean_charges_e": {"Ni": -0.27, "Pt": -0.91, "Sb": 0.3}, "charges_of_unlike_sites_e": {"Sb1": 0.36, "Sb2": 0.23}, "mean_basin_volumes_Å3": {"Ni": 14.3, "Pt": 22.8, "Sb": 24.5}}, "ground_state": {"method": "r²SCAN", "program": "our DFT code", "energy_above_hull_meV_per_atom": 11, "magnetic_order": "none"}, "notes_on_the_results": {"notes": ["The remaining notes are on the crystal's structure and ground state.", "Learned potentials relaxed some other structures of this formula and put them higher, and DFT didn't calculate them, so one may still be lower."]}, "run_times": {"this_property": ["Our DFT code, r²SCAN single point with Bader charges (6 atoms, 630 k-points): 26 s on 4 vCPUs (AMD EPYC)."]}}